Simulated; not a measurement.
{"series": "Single impacts of Ar at 50 eV on fluorinated monoclinic HfO₂(-111), with 18.3 F per nm², aimed at point 2 of an evenly scattered sequence", "what_changes": "the angle from the normal", "about": "These values are gathered from the members' own records, and the series may have further members that aren't given here. A pair of members is compared in the methods that have both. The methods disagree on it if two put it in opposite orders, each by more than any stated margin, and it's otherwise too close to tell if one is within that margin. Signs are counted likewise. A percentage is null where the mean size is within the margin. Agreement between methods doesn't show that they're right.", "quantities": [{"quantity": "the share of its energy that the projectile takes away, in %", "methods_and_checks": ["Each value is from one trajectory of a neutral atom into a slab at rest, by Born–Oppenheimer dynamics in VASP in the functional that is named. It hasn't been checked against measurements. The periodic cells are small, which can change what leaves and the damage. Such cells were tested against much larger ones with Ar, on a learned potential. Where either cell lost an atom off its top, both lost as many in about 70%. The counts of broken bonds differed by 28% of their mean. Bonds are judged by distance."], "members": [{"member": "0°", "note": "In r²SCAN: The Ar is reflected, and keeps 2.43 eV (4.9% of its energy). Knocked off the top: F. Once relaxed, atoms of the slab that have moved by over 1 Å: 5 F (the deepest began 1.1 Å beneath the host's top), of which 5 took a like atom's place. The furthest move is 2.63 Å. Bonds between its remaining atoms that are broken: 6 Hf–F. New ones: 3 Hf–F (2.16 to 2.19 Å).", "r²SCAN": 4.9}, {"member": "75°", "note": "In r²SCAN: The Ar is reflected, and keeps 29.72 eV (59.4% of its energy). Nothing else leaves within 406 fs. Once relaxed, atoms of the slab that have moved by over 1 Å: 1 F (it began 1.2 Å above the host's top). The furthest move is 2.99 Å. Bonds between its remaining atoms that are broken: 1 Hf–F. New ones: 2 Hf–F and 1 Hf–O (2.10 to 2.87 Å).", "r²SCAN": 59.4}]}, {"quantity": "the projectile's greatest depth beneath the host's highest atom, in Å", "methods_and_checks": ["Each value is from one trajectory of a neutral atom into a slab at rest, by Born–Oppenheimer dynamics in VASP in the functional that is named. It hasn't been checked against measurements."], "members": [{"member": "0°", "r²SCAN": 1.09}, {"member": "75°", "r²SCAN": -2.83}]}, {"quantity": "the greatest kinetic energy of any of the slab's atoms, in eV", "methods_and_checks": ["Each value is from one trajectory of a neutral atom into a slab at rest, by Born–Oppenheimer dynamics in VASP in the functional that is named. It hasn't been checked against measurements."], "members": [{"member": "0°", "r²SCAN": 13.94}, {"member": "75°", "r²SCAN": 16.18}]}, {"quantity": "the potential energy at the step with the greatest force on the projectile, in eV", "methods_and_checks": ["Single points in VASP on structures from one r²SCAN trajectory for each member, counted from the slab at rest and the projectile far away. All the methods share those structures, and what an impact leaves is partly chance, so their agreement doesn't make a jump between members a trend. No such energy has been checked against a measurement."], "members": [{"member": "0°", "r²SCAN": 18.67, "r²SCAN+rVV10": 18.39, "PBEsol": 17.54, "RPBE": 19.83, "HSE06": 18.77}, {"member": "75°", "r²SCAN": 10.91, "r²SCAN+rVV10": 10.78, "PBEsol": 10.32, "RPBE": 11.23}], "agreement": {"margin": 0.2, "all methods": {"on_each_member's_sign": {"agree": 2, "disagree": 0}, "on_each_pair's_order": {"agree": 1, "disagree": 0}}, "r²SCAN+rVV10 against r²SCAN": {"on_each_member's_sign": {"agree": 2, "disagree": 0}, "on_each_pair's_order": {"agree": 1, "disagree": 0}, "mean_difference": -0.205, "mean_absolute_difference_as_percent_of_the_mean_size": 1.4, "mean_absolute_difference_in_changes_between_members_as_percent_of_their_mean_size": 1.9}, "PBEsol against r²SCAN": {"on_each_member's_sign": {"agree": 2, "disagree": 0}, "on_each_pair's_order": {"agree": 1, "disagree": 0}, "mean_difference": -0.86, "mean_absolute_difference_as_percent_of_the_mean_size": 5.8, "mean_absolute_difference_in_changes_between_members_as_percent_of_their_mean_size": 7.0}, "RPBE against r²SCAN": {"on_each_member's_sign": {"agree": 2, "disagree": 0}, "on_each_pair's_order": {"agree": 1, "disagree": 0}, "mean_difference": 0.74, "mean_absolute_difference_as_percent_of_the_mean_size": 5.0, "mean_absolute_difference_in_changes_between_members_as_percent_of_their_mean_size": 10.8}}}, {"quantity": "the lasting energy of the relaxed slab and of all that left it, in eV", "methods_and_checks": ["Single points in VASP on structures from one r²SCAN trajectory for each member, counted from the slab at rest and the projectile far away. All the methods share those structures, and what an impact leaves is partly chance, so their agreement doesn't make a jump between members a trend. No such energy has been checked against a measurement. The periodic cells are small, which can change what leaves and the damage. Such cells were tested against much larger ones with Ar, on a learned potential. Where either cell lost an atom off its top, both lost as many in about 70%. The counts of broken bonds differed by 28% of their mean. Bonds are judged by distance."], "members": [{"member": "0°", "r²SCAN": 6.59, "r²SCAN+rVV10": 6.76, "PBEsol": 6.74, "RPBE": 5.67}, {"member": "75°", "r²SCAN": 1.37, "r²SCAN+rVV10": 1.43, "PBEsol": 1.27, "RPBE": 1.02}], "agreement": {"margin": 0.3, "all methods": {"on_each_member's_sign": {"agree": 2, "disagree": 0}, "on_each_pair's_order": {"agree": 1, "disagree": 0}}, "r²SCAN+rVV10 against r²SCAN": {"on_each_member's_sign": {"agree": 2, "disagree": 0}, "on_each_pair's_order": {"agree": 1, "disagree": 0}, "mean_difference": 0.115, "mean_absolute_difference_as_percent_of_the_mean_size": 2.9, "mean_absolute_difference_in_changes_between_members_as_percent_of_their_mean_size": 2.1}, "PBEsol against r²SCAN": {"on_each_member's_sign": {"agree": 2, "disagree": 0}, "on_each_pair's_order": {"agree": 1, "disagree": 0}, "mean_difference": 0.025, "mean_absolute_difference_as_percent_of_the_mean_size": 3.1, "mean_absolute_difference_in_changes_between_members_as_percent_of_their_mean_size": 4.8}, "RPBE against r²SCAN": {"on_each_member's_sign": {"agree": 2, "disagree": 0}, "on_each_pair's_order": {"agree": 1, "disagree": 0}, "mean_difference": -0.635, "mean_absolute_difference_as_percent_of_the_mean_size": 16.0, "mean_absolute_difference_in_changes_between_members_as_percent_of_their_mean_size": 10.9}}}]}